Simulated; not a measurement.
{"series": "On fluorides and fluorinated surfaces, a metal atom takes 1 CO", "what_changes": "the surface", "about": "These values are gathered from the members' own records, and the series may have further members that aren't given here. A pair of members is compared in the methods that have both. The methods disagree on it if two put it in opposite orders, each by more than any stated margin, and it's otherwise too close to tell if one is within that margin. Signs are counted likewise. A percentage is null where the mean size is within the margin. Agreement between methods doesn't show that they're right.", "quantities": [{"quantity": "the energy to take up the last ligand, in eV", "methods_and_checks": ["A model of a step in thermal atomic layer etching. Materials and reagents are varied systematically, so this pair needn't be a known or workable etch. Each value is the energy of its equation's right side less the left, so a large positive one is a very unfavourable step. What isn't in square brackets is a gas. Each gas is the one written molecule, though some would condense or form dimers, as those of Al and Ga do strongly. Plane-wave PAW DFT, with no zero-point terms. Learned potentials proposed the structures, r²SCAN+rVV10 converged them, and any other method is a single point on those. RPBE has no dispersion term, so can put a state that dispersion binds, as it does a large adsorbed molecule, far too high. This sort of step hasn't been checked against measurements on surfaces. With two or more ligands on the atom, one search alone can miss a far lower form. "], "members": [{"member": "BaF₂(111)", "note": "[surface] + CO → [Ba with 1 CO].", "r²SCAN+rVV10": -0.19, "HSE06-D3(BJ)": -0.21, "rev-vdW-DF2": -0.16, "RPBE": -0.01, "ωB97M-V": -0.17}, {"member": "CaF₂(111)", "note": "[surface] + CO → [Ca with 1 CO].", "r²SCAN+rVV10": -0.25, "HSE06-D3(BJ)": -0.25, "rev-vdW-DF2": -0.21, "RPBE": 0.0, "ωB97M-V": -0.22}, {"member": "CdF₂(111)", "note": "[surface] + CO → [Cd with 1 CO].", "r²SCAN+rVV10": -0.4, "HSE06-D3(BJ)": -0.36, "rev-vdW-DF2": -0.32, "RPBE": 0.0, "ωB97M-V": -0.32}, {"member": "GaF₃(01-12) at its fivefold site", "note": "[surface] + CO → [Ga with 1 CO].", "r²SCAN+rVV10": -1.0, "HSE06-D3(BJ)": -0.84, "rev-vdW-DF2": -0.82, "RPBE": -0.33, "ωB97M-V": -0.87}, {"member": "HfF₄(100)", "note": "[surface] + CO → [Hf with 1 CO].", "r²SCAN+rVV10": -0.56, "HSE06-D3(BJ)": -0.46, "rev-vdW-DF2": -0.4, "RPBE": 0.09, "ωB97M-V": -0.49}, {"member": "HfF₄(100) with one added HfF₄ unit", "note": "[surface] + CO → [Hf with 1 CO]. It starts from a rebuilt surface, 0.09 eV below the prepared one in r²SCAN+rVV10, in which the Hf atom has 6 F as neighbours. HSE06-D3(BJ), rev-vdW-DF2 and above all RPBE put the prepared surface below the rebuilt one, which shifts their values wherever only one side is rebuilt.", "r²SCAN+rVV10": -0.47, "HSE06-D3(BJ)": -0.6, "ωB97M-V": -0.36}, {"member": "InF₃(01-12)", "note": "[surface] + CO → [In with 1 CO].", "r²SCAN+rVV10": -0.32, "HSE06-D3(BJ)": -0.25, "rev-vdW-DF2": -0.24, "RPBE": 0.07, "ωB97M-V": -0.25}, {"member": "LaF₃(0001)", "note": "[surface] + CO → [La with 1 CO].", "r²SCAN+rVV10": -0.37, "HSE06-D3(BJ)": -0.35, "rev-vdW-DF2": -0.31, "RPBE": -0.02, "ωB97M-V": -0.36}, {"member": "LiF(100)", "note": "[surface] + CO → [Li with 1 CO].", "r²SCAN+rVV10": -0.16, "HSE06-D3(BJ)": -0.19, "rev-vdW-DF2": -0.12, "RPBE": 0.07}, {"member": "MgF₂(110)", "note": "[surface] + CO → [Mg with 1 CO].", "r²SCAN+rVV10": -0.57, "HSE06-D3(BJ)": -0.53, "rev-vdW-DF2": -0.49, "RPBE": -0.2, "ωB97M-V": -0.51}, {"member": "ScF₃(100) at its fivefold site", "note": "[surface] + CO → [Sc with 1 CO]. Its own record lists a doubt.", "r²SCAN+rVV10": -0.69, "HSE06-D3(BJ)": -0.64, "rev-vdW-DF2": -0.61, "RPBE": -0.3, "ωB97M-V": -0.66}, {"member": "ScF₃(100) at its sixfold site", "note": "[surface] + CO → [Sc with 1 CO]. By a learned potential, the surface with 1 CO on its Sc atom is metastable by about 0.5 eV. Its own record lists a doubt.", "r²SCAN+rVV10": -0.37, "HSE06-D3(BJ)": -0.21, "rev-vdW-DF2": -0.24, "RPBE": 0.13, "ωB97M-V": -0.38}, {"member": "SnF₄(001)", "note": "[surface] + CO → [Sn with 1 CO]. In r²SCAN+rVV10 the last CO's uptake costs energy. Only forms that hold it on this Sn atom were counted, so that state may be a forced one, whose energy includes the cost of opening the site, or a lower form was missed. By a learned potential, the surface with 1 CO on its Sn atom is metastable by about 0.8 eV.", "r²SCAN+rVV10": 0.25, "HSE06-D3(BJ)": 0.44, "rev-vdW-DF2": 0.01, "RPBE": 0.13, "ωB97M-V": 0.34}, {"member": "SrF₂(111)", "note": "[surface] + CO → [Sr with 1 CO].", "r²SCAN+rVV10": -0.22, "HSE06-D3(BJ)": -0.24, "rev-vdW-DF2": -0.2, "RPBE": -0.03, "ωB97M-V": -0.21}, {"member": "YF₃(010)", "note": "[surface] + CO → [Y with 1 CO].", "r²SCAN+rVV10": -0.46, "HSE06-D3(BJ)": -0.41, "rev-vdW-DF2": -0.38, "RPBE": -0.03, "ωB97M-V": -0.42}, {"member": "ZnF₂(110)", "note": "[surface] + CO → [Zn with 1 CO].", "r²SCAN+rVV10": -0.68, "HSE06-D3(BJ)": -0.56, "rev-vdW-DF2": -0.56, "RPBE": -0.16, "ωB97M-V": -0.56}, {"member": "amorphous AlF₃", "note": "No reliable value was found."}, {"member": "amorphous AlOF", "note": "[surface] + CO → [Al with 1 CO]. It starts from a rebuilt surface, 0.21 eV below the prepared one in r²SCAN+rVV10, in which the Al atom has 4 F and 2 O as neighbours. An O and an F have also traded sites about 5 Å from that atom, which gives 0.05 eV of that gain. With 1 CO, 1 of the surface's own F has gone to a new site, and that state's energy includes this, on which the methods can differ much. By a learned potential, the surface with 1 CO on its Al atom is metastable by about 0.5 eV. Its own record lists a doubt.", "r²SCAN+rVV10": -0.2, "HSE06-D3(BJ)": -0.09, "rev-vdW-DF2": -0.15, "RPBE": 0.33, "ωB97M-V": -0.13}, {"member": "amorphous Al₂O₃ with 7.2 F per nm²", "note": "[surface] + CO → [Al with 1 CO]. With 1 CO, 1 of the surface's own F has gone to a new site, and that state's energy includes this, on which the methods can differ much. By a learned potential, the surface with 1 CO on its Al atom is metastable by about 0.3 eV. The whole face can rebuild to a lower form. Its own record lists a doubt.", "r²SCAN+rVV10": -0.3, "HSE06-D3(BJ)": -0.21, "rev-vdW-DF2": -0.16, "RPBE": 0.4, "ωB97M-V": -0.29}, {"member": "amorphous HfF₄", "note": "[surface] + CO → [Hf with 1 CO]. Its own record lists a doubt.", "r²SCAN+rVV10": -0.57, "HSE06-D3(BJ)": -0.47, "rev-vdW-DF2": -0.43, "RPBE": 0.01, "ωB97M-V": -0.48}, {"member": "amorphous HfOF₂", "note": "[surface] + CO → [Hf with 1 CO]. It starts from a rebuilt surface, 0.24 eV below the prepared one in r²SCAN+rVV10, in which the Hf atom has moved 2.1 Å and has 6 F and 1 O as neighbours. Its own record lists a doubt.", "r²SCAN+rVV10": -0.31, "HSE06-D3(BJ)": -0.24, "rev-vdW-DF2": -0.22, "ωB97M-V": -0.24}, {"member": "amorphous HfO₂ with 6.7 F per nm²", "note": "[surface] + CO → [Hf with 1 CO]. It starts from a rebuilt surface, 0.21 eV below the prepared one in r²SCAN+rVV10, in which the Hf atom has 5 F and 1 O as neighbours. An O and an F beside that atom have traded sites. With 1 CO, 1 of the surface's own O has changed site. That state's energy includes this, on which the methods can differ much. By a learned potential, the surface with 1 CO on its Hf atom is metastable by about 0.4 eV. The whole face can rebuild to a lower form. Its own record lists a doubt.", "r²SCAN+rVV10": -0.21, "HSE06-D3(BJ)": -0.05, "rev-vdW-DF2": 0.03, "RPBE": 1.0, "ωB97M-V": -0.17}, {"member": "amorphous ZrF₄", "note": "[surface] + CO → [Zr with 1 CO]. Its own record lists a doubt.", "r²SCAN+rVV10": -0.38, "HSE06-D3(BJ)": -0.29, "rev-vdW-DF2": -0.25, "RPBE": 0.18, "ωB97M-V": -0.31}, {"member": "fluorinated bixbyite In₂O₃(111), with 3.4 F per nm²", "note": "One of its states wasn't found as a sound minimum, though it may have one."}, {"member": "fluorinated bixbyite Y₂O₃(111), with 3.1 F per nm²", "note": "[surface] + CO → [Y with 1 CO].", "r²SCAN+rVV10": -0.21, "HSE06-D3(BJ)": -0.21, "rev-vdW-DF2": -0.16, "RPBE": 0.13, "ωB97M-V": -0.19}, {"member": "fluorinated monoclinic HfO₂(-111), with 18.3 F per nm²", "note": "[surface] + CO → [Hf with 1 CO]. It starts from a rebuilt surface, 1.19 eV below the prepared one in r²SCAN+rVV10, in which the Hf atom has already come out onto the surface, 6.3 Å from its site, and has 6 F as neighbours. An O and an F have also traded sites 8 Å from that atom, which gives 0.2 eV of that gain. With 1 CO, 1 of the surface's own O has changed site. That state's energy includes this, on which the methods can differ much. By a learned potential, the surface with 1 CO on its Hf atom is metastable by about 0.2 eV. The whole face can rebuild to a lower form. Its own record lists a doubt.", "r²SCAN+rVV10": -0.43, "HSE06-D3(BJ)": -0.28, "rev-vdW-DF2": -0.16, "RPBE": 0.73, "ωB97M-V": -0.34}, {"member": "fluorinated monoclinic ZrO₂(-111), with 18.0 F per nm²", "note": "[surface] + CO → [Zr with 1 CO]. It starts from a rebuilt surface, 0.85 eV below the prepared one in r²SCAN+rVV10, in which the Zr atom has already come out onto the surface, 6.4 Å from its site, and has 6 F as neighbours. An O and an F have also traded sites 8 Å from that atom, which gives 0.2 eV of that gain. With 1 CO, 1 of the surface's own O has changed site. That state's energy includes this, on which the methods can differ much. The whole face can rebuild to a lower form. Its own record lists a doubt.", "r²SCAN+rVV10": -0.39, "HSE06-D3(BJ)": -0.37, "rev-vdW-DF2": -0.21, "RPBE": 0.66, "ωB97M-V": -0.39}, {"member": "fluorinated rutile SnO₂(110), with 9.3 F per nm²", "note": "[surface] + CO → [Sn with 1 CO]. With 1 CO, 1 of the surface's own F has gone to a new site, and that state's energy includes this, on which the methods can differ much. In r²SCAN+rVV10 the last CO's uptake costs energy. Only forms that hold it on this Sn atom were counted, so that state may be a forced one, whose energy includes the cost of opening the site, or a lower form was missed. By a learned potential, the surface with 1 CO on its Sn atom is metastable by about 2.4 eV. Its own record lists a doubt.", "r²SCAN+rVV10": 0.61, "HSE06-D3(BJ)": 0.73, "rev-vdW-DF2": 0.67, "RPBE": 1.19, "ωB97M-V": 0.74}, {"member": "fluorinated wurtzite ZnO(10-10), with 11.9 F per nm²", "note": "[surface] + CO → [Zn with 1 CO]. With 1 CO, 1 of the surface's own O has changed site. That state's energy includes this, on which the methods can differ much. The whole face can rebuild to a lower form.", "r²SCAN+rVV10": -0.59, "HSE06-D3(BJ)": -0.57, "rev-vdW-DF2": -0.56, "RPBE": -0.48, "ωB97M-V": -0.57}, {"member": "fluorinated α-Al₂O₃(0001), with 10.2 F per nm²", "note": "[surface] + CO → [Al with 1 CO]. It starts from a rebuilt surface, 0.97 eV below the prepared one in r²SCAN+rVV10, in which the Al atom has moved 5.5 Å and has 3 F and 3 O as neighbours. With 1 CO, 1 of the surface's own F has gone to a new site, and that state's energy includes this, on which the methods can differ much. Its own record lists a doubt.", "r²SCAN+rVV10": -0.63, "HSE06-D3(BJ)": -0.63, "rev-vdW-DF2": -0.59, "RPBE": -0.39, "ωB97M-V": -0.49}, {"member": "fluorinated α-Al₂O₃(0001), with 15.3 F per nm²", "note": "One of its states wasn't found as a sound minimum, though it may have one."}, {"member": "fluorinated β-Ga₂O₃(010), with 11.6 F per nm²", "note": "[surface] + CO → [Ga with 1 CO]. The whole face can rebuild to a lower form.", "r²SCAN+rVV10": -0.84, "HSE06-D3(BJ)": -0.75, "rev-vdW-DF2": -0.69, "RPBE": -0.3, "ωB97M-V": -0.71}, {"member": "α-AlF₃(01-12) at its fivefold site", "note": "[surface] + CO → [Al with 1 CO].", "r²SCAN+rVV10": -1.01, "HSE06-D3(BJ)": -0.9, "rev-vdW-DF2": -0.87, "RPBE": -0.43, "ωB97M-V": -0.9}, {"member": "α-AlF₃(01-12) at its sixfold site", "note": "[surface] + CO → [Al with 1 CO]. With 1 CO, 1 of the surface's own F has gone to a new site, and that state's energy includes this, on which the methods can differ much. By a learned potential, the surface with 1 CO on its Al atom is metastable by about 0.7 eV.", "r²SCAN+rVV10": -0.42, "HSE06-D3(BJ)": -0.28, "rev-vdW-DF2": -0.32, "RPBE": 0.12, "ωB97M-V": -0.27}, {"member": "α-AlF₃(01-12) with one added AlF₃ unit", "note": "[surface] + CO → [Al with 1 CO]. With 1 CO, the Al atom has moved 2.4 Å from its site. By a learned potential, the surface with 1 CO on its Al atom is metastable by about 0.8 eV.", "r²SCAN+rVV10": 0.0, "HSE06-D3(BJ)": -0.03, "rev-vdW-DF2": -0.09, "RPBE": -0.09, "ωB97M-V": 0.05}, {"member": "α-AlF₃(11-20)", "note": "[surface] + CO → [Al with 1 CO].", "r²SCAN+rVV10": -0.87, "HSE06-D3(BJ)": -0.77, "rev-vdW-DF2": -0.75, "RPBE": -0.39, "ωB97M-V": -0.75}, {"member": "β-PbF₂(111)", "note": "[surface] + CO → [Pb with 1 CO]. With 1 CO, 1 of the surface's own F has gone to a new site, and that state's energy includes this, on which the methods can differ much. In r²SCAN+rVV10 the last CO's uptake costs energy. Only forms that hold it on this Pb atom were counted, so that state may be a forced one, whose energy includes the cost of opening the site, or a lower form was missed. The bonds that tie the atom to the surface fall from 7 to 3. By a learned potential, the surface with 1 CO on its Pb atom is metastable by about 1.4 eV. The whole face can rebuild to a lower form. Its own record lists a doubt.", "r²SCAN+rVV10": 1.07, "HSE06-D3(BJ)": 1.5, "rev-vdW-DF2": 1.6, "RPBE": 2.61}, {"member": "β-ZrF₄(-111)", "note": "[surface] + CO → [Zr with 1 CO].", "r²SCAN+rVV10": -0.27, "HSE06-D3(BJ)": -0.2, "rev-vdW-DF2": -0.16, "RPBE": 0.19, "ωB97M-V": -0.21}, {"member": "β-ZrF₄(100)", "note": "[surface] + CO → [Zr with 1 CO].", "r²SCAN+rVV10": -0.49, "HSE06-D3(BJ)": -0.41, "rev-vdW-DF2": -0.35, "ωB97M-V": -0.44}, {"member": "β-ZrF₄(100) with one added ZrF₄ unit", "note": "[surface] + CO → [Zr with 1 CO]. It starts from a rebuilt surface, 0.06 eV below the prepared one in r²SCAN+rVV10, in which the Zr atom has 6 F as neighbours. HSE06-D3(BJ), rev-vdW-DF2 and above all RPBE put the prepared surface below the rebuilt one, which shifts their values wherever only one side is rebuilt.", "r²SCAN+rVV10": -0.45, "ωB97M-V": -0.36}]}, {"quantity": "the energy for the atom to leave with its ligands, in eV", "methods_and_checks": ["A model of a step in thermal atomic layer etching. Materials and reagents are varied systematically, so this pair needn't be a known or workable etch. Each value is the energy of its equation's right side less the left, so a large positive one is a very unfavourable step. What isn't in square brackets is a gas. Each gas is the one written molecule, though some would condense or form dimers, as those of Al and Ga do strongly. Plane-wave PAW DFT, with no zero-point terms. Learned potentials proposed the structures, r²SCAN+rVV10 converged them, and any other method is a single point on those. RPBE has no dispersion term, so can put a state that dispersion binds, as it does a large adsorbed molecule, far too high. This sort of step hasn't been checked against measurements on surfaces. With two or more ligands on the atom, one search alone can miss a far lower form. "], "members": [{"member": "BaF₂(111)", "note": "[Ba with 1 CO] → [vacancy] + BaF₂(CO).", "r²SCAN+rVV10": 5.91, "HSE06-D3(BJ)": 5.86, "rev-vdW-DF2": 5.43, "RPBE": 4.17, "ωB97M-V": 6.14}, {"member": "CaF₂(111)", "note": "[Ca with 1 CO] → [vacancy] + CaF₂(CO).", "r²SCAN+rVV10": 6.41, "HSE06-D3(BJ)": 6.36, "rev-vdW-DF2": 5.78, "RPBE": 4.5, "ωB97M-V": 6.56}, {"member": "CdF₂(111)", "note": "[Cd with 1 CO] → [vacancy] + CdF₂(CO).", "r²SCAN+rVV10": 4.94, "HSE06-D3(BJ)": 4.37, "rev-vdW-DF2": 3.94, "RPBE": 2.34, "ωB97M-V": 4.84}, {"member": "GaF₃(01-12) at its fivefold site", "note": "[Ga with 1 CO] → [vacancy] + GaF₃(CO). In r²SCAN+rVV10 the vacancy can heal by 1.1 eV.", "r²SCAN+rVV10": 5.14, "HSE06-D3(BJ)": 4.53, "rev-vdW-DF2": 4.07, "RPBE": 2.28, "ωB97M-V": 4.9}, {"member": "HfF₄(100)", "note": "[Hf with 1 CO] → [vacancy] + HfF₄(CO).", "r²SCAN+rVV10": 3.84, "HSE06-D3(BJ)": 3.38, "rev-vdW-DF2": 2.81, "RPBE": 0.6, "ωB97M-V": 3.86}, {"member": "HfF₄(100) with one added HfF₄ unit", "note": "[Hf with 1 CO] → [vacancy] + HfF₄(CO). It starts from a rebuilt surface, 0.09 eV below the prepared one in r²SCAN+rVV10, in which the Hf atom has 6 F as neighbours. HSE06-D3(BJ), rev-vdW-DF2 and above all RPBE put the prepared surface below the rebuilt one, which shifts their values wherever only one side is rebuilt.", "r²SCAN+rVV10": 2.31, "HSE06-D3(BJ)": 1.9, "rev-vdW-DF2": 1.56, "RPBE": -0.09, "ωB97M-V": 2.31}, {"member": "InF₃(01-12)", "note": "[In with 1 CO] → [vacancy] + InF₃(CO).", "r²SCAN+rVV10": 4.62, "HSE06-D3(BJ)": 4.15, "rev-vdW-DF2": 3.63, "RPBE": 2.11, "ωB97M-V": 4.44}, {"member": "LaF₃(0001)", "note": "[La with 1 CO] → [vacancy] + LaF₃(CO).", "r²SCAN+rVV10": 6.36, "HSE06-D3(BJ)": 5.9, "rev-vdW-DF2": 5.32, "RPBE": 2.83, "ωB97M-V": 6.54}, {"member": "LiF(100)", "note": "[Li with 1 CO] → [vacancy] + LiF(CO).", "r²SCAN+rVV10": 3.94, "HSE06-D3(BJ)": 4.07, "rev-vdW-DF2": 3.54, "RPBE": 2.88, "ωB97M-V": 3.94}, {"member": "MgF₂(110)", "note": "[Mg with 1 CO] → [vacancy] + MgF₂(CO). In r²SCAN+rVV10 the vacancy can heal by 1.0 eV.", "r²SCAN+rVV10": 6.29, "HSE06-D3(BJ)": 6.03, "rev-vdW-DF2": 5.49, "RPBE": 4.24, "ωB97M-V": 6.06}, {"member": "ScF₃(100) at its fivefold site", "note": "[Sc with 1 CO] → [vacancy] + ScF₃(CO). In r²SCAN+rVV10 the vacancy can heal by 0.5 eV. Its own record lists a doubt.", "r²SCAN+rVV10": 5.11, "HSE06-D3(BJ)": 5.58, "rev-vdW-DF2": 4.8, "RPBE": 4.43, "ωB97M-V": 5.19}, {"member": "ScF₃(100) at its sixfold site", "note": "[Sc with 1 CO] → [vacancy] + ScF₃(CO). By a learned potential, the surface with 1 CO on its Sc atom is metastable by about 0.5 eV. Its own record lists a doubt.", "r²SCAN+rVV10": 4.32, "HSE06-D3(BJ)": 4.7, "rev-vdW-DF2": 4.0, "RPBE": 3.62, "ωB97M-V": 4.41}, {"member": "SnF₄(001)", "note": "[Sn with 1 CO] → [vacancy] + SnF₄(CO). In r²SCAN+rVV10 the last CO's uptake costs energy. Only forms that hold it on this Sn atom were counted, so that state may be a forced one, whose energy includes the cost of opening the site, or a lower form was missed. By a learned potential, the surface with 1 CO on its Sn atom is metastable by about 0.8 eV.", "r²SCAN+rVV10": 3.96, "HSE06-D3(BJ)": 3.32, "rev-vdW-DF2": 3.02, "RPBE": 1.25, "ωB97M-V": 3.68}, {"member": "SrF₂(111)", "note": "[Sr with 1 CO] → [vacancy] + SrF₂(CO).", "r²SCAN+rVV10": 6.67, "HSE06-D3(BJ)": 6.59, "rev-vdW-DF2": 6.1, "RPBE": 4.87, "ωB97M-V": 6.81}, {"member": "YF₃(010)", "note": "[Y with 1 CO] → [vacancy] + YF₃(CO).", "r²SCAN+rVV10": 6.48, "HSE06-D3(BJ)": 5.87, "rev-vdW-DF2": 5.46, "RPBE": 3.14, "ωB97M-V": 6.58}, {"member": "ZnF₂(110)", "note": "[Zn with 1 CO] → [vacancy] + ZnF₂(CO). In r²SCAN+rVV10 the vacancy can heal by 0.7 eV.", "r²SCAN+rVV10": 4.43, "HSE06-D3(BJ)": 3.91, "rev-vdW-DF2": 3.47, "RPBE": 1.9, "ωB97M-V": 4.2}, {"member": "amorphous AlF₃", "note": "[Al with 1 CO] → [vacancy] + AlF₃(CO). By a learned potential, the surface with 1 CO on its Al atom is metastable by about 0.6 eV. Its own record lists a doubt.", "r²SCAN+rVV10": 3.77, "HSE06-D3(BJ)": 3.36, "rev-vdW-DF2": 3.17, "RPBE": 1.89, "ωB97M-V": 3.6}, {"member": "amorphous AlOF", "note": "[Al with 1 CO] → [vacancy] + AlF₃(CO). It starts from a rebuilt surface, 0.21 eV below the prepared one in r²SCAN+rVV10, in which the Al atom has 4 F and 2 O as neighbours. An O and an F have also traded sites about 5 Å from that atom, which gives 0.05 eV of that gain. With 1 CO, 1 of the surface's own F has gone to a new site, and that state's energy includes this, on which the methods can differ much. Around the vacancy, 1 of the surface's own O has changed site. That state's energy includes this, on which the methods can differ much. By a learned potential, the surface with 1 CO on its Al atom is metastable by about 0.5 eV. In r²SCAN+rVV10 the vacancy can heal by 0.8 eV. Its own record lists a doubt.", "r²SCAN+rVV10": 5.02, "HSE06-D3(BJ)": 4.64, "rev-vdW-DF2": 4.09, "RPBE": 1.96, "ωB97M-V": 4.92}, {"member": "amorphous Al₂O₃ with 7.2 F per nm²", "note": "[Al with 1 CO] → [vacancy] + AlF₃(CO). With 1 CO, 1 of the surface's own F has gone to a new site, and that state's energy includes this, on which the methods can differ much. By a learned potential, the surface with 1 CO on its Al atom is metastable by about 0.3 eV. The whole face can rebuild to a lower form. Its own record lists a doubt.", "r²SCAN+rVV10": 2.88, "HSE06-D3(BJ)": 2.74, "rev-vdW-DF2": 2.28, "RPBE": 0.85, "ωB97M-V": 2.83}, {"member": "amorphous HfF₄", "note": "[Hf with 1 CO] → [vacancy] + HfF₄(CO). Its own record lists a doubt.", "r²SCAN+rVV10": 3.2, "HSE06-D3(BJ)": 2.89, "rev-vdW-DF2": 2.37, "ωB97M-V": 3.22}, {"member": "amorphous HfOF₂", "note": "[Hf with 1 CO] → [vacancy] + HfF₄(CO). It starts from a rebuilt surface, 0.24 eV below the prepared one in r²SCAN+rVV10, in which the Hf atom has moved 2.1 Å and has 6 F and 1 O as neighbours. Its own record lists a doubt.", "r²SCAN+rVV10": 3.14, "HSE06-D3(BJ)": 2.57, "rev-vdW-DF2": 2.19, "RPBE": -0.03, "ωB97M-V": 3.21}, {"member": "amorphous HfO₂ with 6.7 F per nm²", "note": "[Hf with 1 CO] → [vacancy] + HfF₄(CO). It starts from a rebuilt surface, 0.21 eV below the prepared one in r²SCAN+rVV10, in which the Hf atom has 5 F and 1 O as neighbours. An O and an F beside that atom have traded sites. With 1 CO, 1 of the surface's own O has changed site. That state's energy includes this, on which the methods can differ much. Around the vacancy, 1 of the surface's own O has changed site. That state's energy includes this, on which the methods can differ much. By a learned potential, the surface with 1 CO on its Hf atom is metastable by about 0.4 eV. The whole face can rebuild to a lower form. Its own record lists a doubt.", "r²SCAN+rVV10": 4.37, "HSE06-D3(BJ)": 4.01, "rev-vdW-DF2": 3.32, "RPBE": 0.86, "ωB97M-V": 4.52}, {"member": "amorphous ZrF₄", "note": "[Zr with 1 CO] → [vacancy] + ZrF₄(CO). Its own record lists a doubt.", "r²SCAN+rVV10": 3.01, "HSE06-D3(BJ)": 2.73, "rev-vdW-DF2": 2.37, "ωB97M-V": 2.98}, {"member": "fluorinated bixbyite In₂O₃(111), with 3.4 F per nm²", "note": "One of its states wasn't found as a sound minimum, though it may have one."}, {"member": "fluorinated bixbyite Y₂O₃(111), with 3.1 F per nm²", "note": "[Y with 1 CO] → [vacancy] + YF₃(CO).", "r²SCAN+rVV10": 8.24, "HSE06-D3(BJ)": 8.01, "rev-vdW-DF2": 7.3, "RPBE": 5.32, "ωB97M-V": 8.54}, {"member": "fluorinated monoclinic HfO₂(-111), with 18.3 F per nm²", "note": "[Hf with 1 CO] → [vacancy] + HfF₄(CO). It starts from a rebuilt surface, 1.19 eV below the prepared one in r²SCAN+rVV10, in which the Hf atom has already come out onto the surface, 6.3 Å from its site, and has 6 F as neighbours. An O and an F have also traded sites 8 Å from that atom, which gives 0.2 eV of that gain. With 1 CO, 1 of the surface's own O has changed site. That state's energy includes this, on which the methods can differ much. By a learned potential, the surface with 1 CO on its Hf atom is metastable by about 0.2 eV. The whole face can rebuild to a lower form. Its own record lists a doubt.", "r²SCAN+rVV10": 2.84, "HSE06-D3(BJ)": 2.56, "rev-vdW-DF2": 2.07, "RPBE": 0.18, "ωB97M-V": 2.89}, {"member": "fluorinated monoclinic ZrO₂(-111), with 18.0 F per nm²", "note": "[Zr with 1 CO] → [vacancy] + ZrF₄(CO). It starts from a rebuilt surface, 0.85 eV below the prepared one in r²SCAN+rVV10, in which the Zr atom has already come out onto the surface, 6.4 Å from its site, and has 6 F as neighbours. An O and an F have also traded sites 8 Å from that atom, which gives 0.2 eV of that gain. With 1 CO, 1 of the surface's own O has changed site. That state's energy includes this, on which the methods can differ much. The whole face can rebuild to a lower form. Its own record lists a doubt.", "r²SCAN+rVV10": 2.71, "HSE06-D3(BJ)": 2.54, "rev-vdW-DF2": 2.03, "RPBE": 0.13, "ωB97M-V": 2.8}, {"member": "fluorinated rutile SnO₂(110), with 9.3 F per nm²", "note": "[Sn with 1 CO] → [vacancy] + SnF₄(CO). With 1 CO, 1 of the surface's own F has gone to a new site, and that state's energy includes this, on which the methods can differ much. In r²SCAN+rVV10 the last CO's uptake costs energy. Only forms that hold it on this Sn atom were counted, so that state may be a forced one, whose energy includes the cost of opening the site, or a lower form was missed. By a learned potential, the surface with 1 CO on its Sn atom is metastable by about 2.4 eV. Its own record lists a doubt.", "r²SCAN+rVV10": 4.99, "HSE06-D3(BJ)": 4.72, "rev-vdW-DF2": 3.77, "RPBE": 1.39, "ωB97M-V": 4.98}, {"member": "fluorinated wurtzite ZnO(10-10), with 11.9 F per nm²", "note": "[Zn with 1 CO] → [vacancy] + ZnF₂(CO). With 1 CO, 1 of the surface's own O has changed site. That state's energy includes this, on which the methods can differ much. Around the vacancy, 1 of the surface's own O has changed site. That state's energy includes this, on which the methods can differ much. The whole face can rebuild to a lower form.", "r²SCAN+rVV10": 3.08, "HSE06-D3(BJ)": 2.92, "rev-vdW-DF2": 2.59, "RPBE": 1.8, "ωB97M-V": 3.03}, {"member": "fluorinated α-Al₂O₃(0001), with 10.2 F per nm²", "note": "[Al with 1 CO] → [vacancy] + AlF₃(CO). It starts from a rebuilt surface, 0.97 eV below the prepared one in r²SCAN+rVV10, in which the Al atom has moved 5.5 Å and has 3 F and 3 O as neighbours. With 1 CO, 1 of the surface's own F has gone to a new site, and that state's energy includes this, on which the methods can differ much. Its own record lists a doubt.", "r²SCAN+rVV10": 4.34, "HSE06-D3(BJ)": 4.23, "rev-vdW-DF2": 3.83, "RPBE": 2.74, "ωB97M-V": 4.17}, {"member": "fluorinated α-Al₂O₃(0001), with 15.3 F per nm²", "note": "One of its states wasn't found as a sound minimum, though it may have one."}, {"member": "fluorinated β-Ga₂O₃(010), with 11.6 F per nm²", "note": "[Ga with 1 CO] → [vacancy] + GaF₃(CO). In r²SCAN+rVV10 the vacancy can heal by 1.2 eV. The whole face can rebuild to a lower form.", "r²SCAN+rVV10": 5.2, "HSE06-D3(BJ)": 4.55, "rev-vdW-DF2": 4.18, "RPBE": 2.17, "ωB97M-V": 5.1}, {"member": "α-AlF₃(01-12) at its fivefold site", "note": "[Al with 1 CO] → [vacancy] + AlF₃(CO). In r²SCAN+rVV10 the vacancy can heal by 0.7 eV.", "r²SCAN+rVV10": 5.96, "HSE06-D3(BJ)": 5.44, "rev-vdW-DF2": 4.99, "RPBE": 3.15, "ωB97M-V": 5.74}, {"member": "α-AlF₃(01-12) at its sixfold site", "note": "[Al with 1 CO] → [vacancy] + AlF₃(CO). With 1 CO, 1 of the surface's own F has gone to a new site, and that state's energy includes this, on which the methods can differ much. By a learned potential, the surface with 1 CO on its Al atom is metastable by about 0.7 eV. In r²SCAN+rVV10 the vacancy can heal by 0.8 eV.", "r²SCAN+rVV10": 5.43, "HSE06-D3(BJ)": 4.89, "rev-vdW-DF2": 4.49, "RPBE": 2.69, "ωB97M-V": 5.18}, {"member": "α-AlF₃(01-12) with one added AlF₃ unit", "note": "[Al with 1 CO] → [vacancy] + AlF₃(CO). With 1 CO, the Al atom has moved 2.4 Å from its site. By a learned potential, the surface with 1 CO on its Al atom is metastable by about 0.8 eV.", "r²SCAN+rVV10": 2.76, "HSE06-D3(BJ)": 2.53, "rev-vdW-DF2": 2.3, "RPBE": 1.4, "ωB97M-V": 2.65}, {"member": "α-AlF₃(11-20)", "note": "[Al with 1 CO] → [vacancy] + AlF₃(CO). In r²SCAN+rVV10 the vacancy can heal by 0.9 eV.", "r²SCAN+rVV10": 4.41, "HSE06-D3(BJ)": 3.99, "rev-vdW-DF2": 3.63, "RPBE": 2.12, "ωB97M-V": 4.19}, {"member": "β-PbF₂(111)", "note": "[Pb with 1 CO] → [vacancy] + PbF₂(CO). With 1 CO, 1 of the surface's own F has gone to a new site, and that state's energy includes this, on which the methods can differ much. In r²SCAN+rVV10 the last CO's uptake costs energy. Only forms that hold it on this Pb atom were counted, so that state may be a forced one, whose energy includes the cost of opening the site, or a lower form was missed. The bonds that tie the atom to the surface fall from 7 to 3. By a learned potential, the surface with 1 CO on its Pb atom is metastable by about 1.4 eV. The whole face can rebuild to a lower form. Its own record lists a doubt.", "r²SCAN+rVV10": 1.53, "HSE06-D3(BJ)": 1.51, "rev-vdW-DF2": 1.54, "RPBE": 0.27, "ωB97M-V": 1.48}, {"member": "β-ZrF₄(-111)", "note": "[Zr with 1 CO] → [vacancy] + ZrF₄(CO).", "r²SCAN+rVV10": 2.67, "HSE06-D3(BJ)": 2.32, "rev-vdW-DF2": 1.92, "RPBE": 0.23, "ωB97M-V": 2.65}, {"member": "β-ZrF₄(100)", "note": "[Zr with 1 CO] → [vacancy] + ZrF₄(CO).", "r²SCAN+rVV10": 3.6, "HSE06-D3(BJ)": 3.22, "rev-vdW-DF2": 2.65, "RPBE": 0.4, "ωB97M-V": 3.63}, {"member": "β-ZrF₄(100) with one added ZrF₄ unit", "note": "[Zr with 1 CO] → [vacancy] + ZrF₄(CO). It starts from a rebuilt surface, 0.06 eV below the prepared one in r²SCAN+rVV10, in which the Zr atom has 6 F as neighbours. HSE06-D3(BJ), rev-vdW-DF2 and above all RPBE put the prepared surface below the rebuilt one, which shifts their values wherever only one side is rebuilt.", "r²SCAN+rVV10": 2.21, "HSE06-D3(BJ)": 1.82, "rev-vdW-DF2": 1.49, "RPBE": -0.18, "ωB97M-V": 2.18}]}, {"quantity": "the energy of the whole removal from this site, in eV", "methods_and_checks": ["A model of a step in thermal atomic layer etching. Materials and reagents are varied systematically, so this pair needn't be a known or workable etch. Each value is the energy of its equation's right side less the left, so a large positive one is a very unfavourable step. What isn't in square brackets is a gas. Each gas is the one written molecule, though some would condense or form dimers, as those of Al and Ga do strongly. Plane-wave PAW DFT, with no zero-point terms. Learned potentials proposed the structures, r²SCAN+rVV10 converged them, and any other method is a single point on those. RPBE has no dispersion term, so can put a state that dispersion binds, as it does a large adsorbed molecule, far too high. This sort of step hasn't been checked against measurements on surfaces. With two or more ligands on the atom, one search alone can miss a far lower form. "], "members": [{"member": "BaF₂(111)", "note": "[surface] + CO → [vacancy] + BaF₂(CO).", "r²SCAN+rVV10": 5.73, "HSE06-D3(BJ)": 5.65, "rev-vdW-DF2": 5.26, "RPBE": 4.17, "ωB97M-V": 5.97}, {"member": "CaF₂(111)", "note": "[surface] + CO → [vacancy] + CaF₂(CO).", "r²SCAN+rVV10": 6.16, "HSE06-D3(BJ)": 6.11, "rev-vdW-DF2": 5.57, "RPBE": 4.5, "ωB97M-V": 6.34}, {"member": "CdF₂(111)", "note": "[surface] + CO → [vacancy] + CdF₂(CO).", "r²SCAN+rVV10": 4.54, "HSE06-D3(BJ)": 4.01, "rev-vdW-DF2": 3.61, "RPBE": 2.34, "ωB97M-V": 4.52}, {"member": "GaF₃(01-12) at its fivefold site", "note": "[surface] + CO → [vacancy] + GaF₃(CO). In r²SCAN+rVV10 the vacancy can heal by 1.1 eV.", "r²SCAN+rVV10": 4.14, "HSE06-D3(BJ)": 3.68, "rev-vdW-DF2": 3.24, "RPBE": 1.94, "ωB97M-V": 4.04}, {"member": "HfF₄(100)", "note": "[surface] + CO → [vacancy] + HfF₄(CO).", "r²SCAN+rVV10": 3.28, "HSE06-D3(BJ)": 2.92, "rev-vdW-DF2": 2.41, "RPBE": 0.69, "ωB97M-V": 3.37}, {"member": "HfF₄(100) with one added HfF₄ unit", "note": "[surface] + CO → [vacancy] + HfF₄(CO). It starts from a rebuilt surface, 0.09 eV below the prepared one in r²SCAN+rVV10, in which the Hf atom has 6 F as neighbours. HSE06-D3(BJ), rev-vdW-DF2 and above all RPBE put the prepared surface below the rebuilt one, which shifts their values wherever only one side is rebuilt.", "r²SCAN+rVV10": 1.85, "HSE06-D3(BJ)": 1.3, "RPBE": -0.9, "ωB97M-V": 1.95}, {"member": "InF₃(01-12)", "note": "[surface] + CO → [vacancy] + InF₃(CO).", "r²SCAN+rVV10": 4.3, "HSE06-D3(BJ)": 3.91, "rev-vdW-DF2": 3.39, "RPBE": 2.18, "ωB97M-V": 4.19}, {"member": "LaF₃(0001)", "note": "[surface] + CO → [vacancy] + LaF₃(CO).", "r²SCAN+rVV10": 5.99, "HSE06-D3(BJ)": 5.54, "rev-vdW-DF2": 5.01, "RPBE": 2.8, "ωB97M-V": 6.18}, {"member": "LiF(100)", "note": "[surface] + CO → [vacancy] + LiF(CO).", "r²SCAN+rVV10": 3.78, "HSE06-D3(BJ)": 3.88, "rev-vdW-DF2": 3.42, "RPBE": 2.95, "ωB97M-V": 3.8}, {"member": "MgF₂(110)", "note": "[surface] + CO → [vacancy] + MgF₂(CO). In r²SCAN+rVV10 the vacancy can heal by 1.0 eV.", "r²SCAN+rVV10": 5.72, "HSE06-D3(BJ)": 5.5, "rev-vdW-DF2": 5.0, "RPBE": 4.03, "ωB97M-V": 5.54}, {"member": "ScF₃(100) at its fivefold site", "note": "[surface] + CO → [vacancy] + ScF₃(CO). In r²SCAN+rVV10 the vacancy can heal by 0.5 eV. Its own record lists a doubt.", "r²SCAN+rVV10": 4.42, "HSE06-D3(BJ)": 4.94, "rev-vdW-DF2": 4.19, "RPBE": 4.12, "ωB97M-V": 4.53}, {"member": "ScF₃(100) at its sixfold site", "note": "[surface] + CO → [vacancy] + ScF₃(CO). Its own record lists a doubt.", "r²SCAN+rVV10": 3.95, "HSE06-D3(BJ)": 4.49, "rev-vdW-DF2": 3.76, "RPBE": 3.75, "ωB97M-V": 4.03}, {"member": "SnF₄(001)", "note": "[surface] + CO → [vacancy] + SnF₄(CO).", "r²SCAN+rVV10": 4.21, "HSE06-D3(BJ)": 3.76, "rev-vdW-DF2": 3.02, "RPBE": 1.38, "ωB97M-V": 4.03}, {"member": "SrF₂(111)", "note": "[surface] + CO → [vacancy] + SrF₂(CO).", "r²SCAN+rVV10": 6.44, "HSE06-D3(BJ)": 6.36, "rev-vdW-DF2": 5.91, "RPBE": 4.85, "ωB97M-V": 6.6}, {"member": "YF₃(010)", "note": "[surface] + CO → [vacancy] + YF₃(CO).", "r²SCAN+rVV10": 6.02, "HSE06-D3(BJ)": 5.45, "rev-vdW-DF2": 5.08, "RPBE": 3.11, "ωB97M-V": 6.16}, {"member": "ZnF₂(110)", "note": "[surface] + CO → [vacancy] + ZnF₂(CO). In r²SCAN+rVV10 the vacancy can heal by 0.7 eV.", "r²SCAN+rVV10": 3.75, "HSE06-D3(BJ)": 3.35, "rev-vdW-DF2": 2.91, "RPBE": 1.74, "ωB97M-V": 3.64}, {"member": "amorphous AlF₃", "note": "[surface] + CO → [vacancy] + AlF₃(CO). Its own record lists a doubt.", "r²SCAN+rVV10": 3.65, "HSE06-D3(BJ)": 3.24, "rev-vdW-DF2": 3.04, "RPBE": 1.92, "ωB97M-V": 3.58}, {"member": "amorphous AlOF", "note": "[surface] + CO → [vacancy] + AlF₃(CO). It starts from a rebuilt surface, 0.21 eV below the prepared one in r²SCAN+rVV10, in which the Al atom has 4 F and 2 O as neighbours. An O and an F have also traded sites about 5 Å from that atom, which gives 0.05 eV of that gain. Around the vacancy, 1 of the surface's own O has changed site. That state's energy includes this, on which the methods can differ much. In r²SCAN+rVV10 the vacancy can heal by 0.8 eV. Its own record lists a doubt.", "r²SCAN+rVV10": 4.82, "HSE06-D3(BJ)": 4.55, "rev-vdW-DF2": 3.95, "RPBE": 2.28, "ωB97M-V": 4.79}, {"member": "amorphous Al₂O₃ with 7.2 F per nm²", "note": "[surface] + CO → [vacancy] + AlF₃(CO). The whole face can rebuild to a lower form. Its own record lists a doubt.", "r²SCAN+rVV10": 2.58, "HSE06-D3(BJ)": 2.52, "rev-vdW-DF2": 2.12, "RPBE": 1.24, "ωB97M-V": 2.54}, {"member": "amorphous HfF₄", "note": "[surface] + CO → [vacancy] + HfF₄(CO). Its own record lists a doubt.", "r²SCAN+rVV10": 2.63, "HSE06-D3(BJ)": 2.41, "rev-vdW-DF2": 1.94, "RPBE": 0.6, "ωB97M-V": 2.74}, {"member": "amorphous HfOF₂", "note": "[surface] + CO → [vacancy] + HfF₄(CO). It starts from a rebuilt surface, 0.24 eV below the prepared one in r²SCAN+rVV10, in which the Hf atom has moved 2.1 Å and has 6 F and 1 O as neighbours. Its own record lists a doubt.", "r²SCAN+rVV10": 2.82, "HSE06-D3(BJ)": 2.33, "rev-vdW-DF2": 1.96, "ωB97M-V": 2.97}, {"member": "amorphous HfO₂ with 6.7 F per nm²", "note": "[surface] + CO → [vacancy] + HfF₄(CO). It starts from a rebuilt surface, 0.21 eV below the prepared one in r²SCAN+rVV10, in which the Hf atom has 5 F and 1 O as neighbours. An O and an F beside that atom have traded sites. Around the vacancy, 1 of the surface's own O has changed site. That state's energy includes this, on which the methods can differ much. The whole face can rebuild to a lower form. Its own record lists a doubt.", "r²SCAN+rVV10": 4.16, "HSE06-D3(BJ)": 3.96, "rev-vdW-DF2": 3.35, "RPBE": 1.86, "ωB97M-V": 4.35}, {"member": "amorphous ZrF₄", "note": "[surface] + CO → [vacancy] + ZrF₄(CO). Its own record lists a doubt.", "r²SCAN+rVV10": 2.63, "HSE06-D3(BJ)": 2.44, "rev-vdW-DF2": 2.12, "ωB97M-V": 2.68}, {"member": "fluorinated bixbyite In₂O₃(111), with 3.4 F per nm²", "note": "[surface] + CO → [vacancy] + InF₃(CO).", "r²SCAN+rVV10": 6.1, "HSE06-D3(BJ)": 5.67, "rev-vdW-DF2": 5.09, "RPBE": 3.57, "ωB97M-V": 6.19}, {"member": "fluorinated bixbyite Y₂O₃(111), with 3.1 F per nm²", "note": "[surface] + CO → [vacancy] + YF₃(CO).", "r²SCAN+rVV10": 8.03, "HSE06-D3(BJ)": 7.8, "rev-vdW-DF2": 7.15, "RPBE": 5.44, "ωB97M-V": 8.35}, {"member": "fluorinated monoclinic HfO₂(-111), with 18.3 F per nm²", "note": "[surface] + CO → [vacancy] + HfF₄(CO). It starts from a rebuilt surface, 1.19 eV below the prepared one in r²SCAN+rVV10, in which the Hf atom has already come out onto the surface, 6.3 Å from its site, and has 6 F as neighbours. An O and an F have also traded sites 8 Å from that atom, which gives 0.2 eV of that gain. The whole face can rebuild to a lower form. Its own record lists a doubt.", "r²SCAN+rVV10": 2.41, "HSE06-D3(BJ)": 2.28, "rev-vdW-DF2": 1.9, "RPBE": 0.91, "ωB97M-V": 2.55}, {"member": "fluorinated monoclinic ZrO₂(-111), with 18.0 F per nm²", "note": "[surface] + CO → [vacancy] + ZrF₄(CO). It starts from a rebuilt surface, 0.85 eV below the prepared one in r²SCAN+rVV10, in which the Zr atom has already come out onto the surface, 6.4 Å from its site, and has 6 F as neighbours. An O and an F have also traded sites 8 Å from that atom, which gives 0.2 eV of that gain. The whole face can rebuild to a lower form. Its own record lists a doubt.", "r²SCAN+rVV10": 2.32, "HSE06-D3(BJ)": 2.17, "rev-vdW-DF2": 1.82, "ωB97M-V": 2.41}, {"member": "fluorinated rutile SnO₂(110), with 9.3 F per nm²", "note": "[surface] + CO → [vacancy] + SnF₄(CO). Its own record lists a doubt.", "r²SCAN+rVV10": 5.6, "HSE06-D3(BJ)": 5.45, "rev-vdW-DF2": 4.43, "RPBE": 2.58, "ωB97M-V": 5.72}, {"member": "fluorinated wurtzite ZnO(10-10), with 11.9 F per nm²", "note": "[surface] + CO → [vacancy] + ZnF₂(CO). Around the vacancy, 1 of the surface's own O has changed site. That state's energy includes this, on which the methods can differ much. The whole face can rebuild to a lower form.", "r²SCAN+rVV10": 2.49, "HSE06-D3(BJ)": 2.36, "rev-vdW-DF2": 2.03, "RPBE": 1.32, "ωB97M-V": 2.46}, {"member": "fluorinated α-Al₂O₃(0001), with 10.2 F per nm²", "note": "[surface] + CO → [vacancy] + AlF₃(CO). It starts from a rebuilt surface, 0.97 eV below the prepared one in r²SCAN+rVV10, in which the Al atom has moved 5.5 Å and has 3 F and 3 O as neighbours. Its own record lists a doubt.", "r²SCAN+rVV10": 3.71, "HSE06-D3(BJ)": 3.6, "rev-vdW-DF2": 3.25, "RPBE": 2.35, "ωB97M-V": 3.68}, {"member": "fluorinated α-Al₂O₃(0001), with 15.3 F per nm²", "note": "[surface] + CO → [vacancy] + AlF₃(CO). Its own record lists a doubt.", "r²SCAN+rVV10": 4.11, "HSE06-D3(BJ)": 3.91, "rev-vdW-DF2": 3.37, "RPBE": 1.94, "ωB97M-V": 4.05}, {"member": "fluorinated β-Ga₂O₃(010), with 11.6 F per nm²", "note": "[surface] + CO → [vacancy] + GaF₃(CO). In r²SCAN+rVV10 the vacancy can heal by 1.2 eV. The whole face can rebuild to a lower form.", "r²SCAN+rVV10": 4.36, "HSE06-D3(BJ)": 3.8, "rev-vdW-DF2": 3.49, "RPBE": 1.87, "ωB97M-V": 4.4}, {"member": "α-AlF₃(01-12) at its fivefold site", "note": "[surface] + CO → [vacancy] + AlF₃(CO). In r²SCAN+rVV10 the vacancy can heal by 0.7 eV.", "r²SCAN+rVV10": 4.95, "HSE06-D3(BJ)": 4.54, "rev-vdW-DF2": 4.12, "RPBE": 2.73, "ωB97M-V": 4.84}, {"member": "α-AlF₃(01-12) at its sixfold site", "note": "[surface] + CO → [vacancy] + AlF₃(CO). In r²SCAN+rVV10 the vacancy can heal by 0.8 eV.", "r²SCAN+rVV10": 5.02, "HSE06-D3(BJ)": 4.61, "rev-vdW-DF2": 4.17, "RPBE": 2.81, "ωB97M-V": 4.9}, {"member": "α-AlF₃(01-12) with one added AlF₃ unit", "note": "[surface] + CO → [vacancy] + AlF₃(CO).", "r²SCAN+rVV10": 2.77, "HSE06-D3(BJ)": 2.5, "rev-vdW-DF2": 2.21, "RPBE": 1.31, "ωB97M-V": 2.7}, {"member": "α-AlF₃(11-20)", "note": "[surface] + CO → [vacancy] + AlF₃(CO). In r²SCAN+rVV10 the vacancy can heal by 0.9 eV.", "r²SCAN+rVV10": 3.54, "HSE06-D3(BJ)": 3.22, "rev-vdW-DF2": 2.88, "RPBE": 1.73, "ωB97M-V": 3.44}, {"member": "β-PbF₂(111)", "note": "[surface] + CO → [vacancy] + PbF₂(CO). The whole face can rebuild to a lower form. Its own record lists a doubt.", "r²SCAN+rVV10": 2.6, "HSE06-D3(BJ)": 3.01, "rev-vdW-DF2": 3.13, "RPBE": 2.88, "ωB97M-V": 2.71}, {"member": "β-ZrF₄(-111)", "note": "[surface] + CO → [vacancy] + ZrF₄(CO).", "r²SCAN+rVV10": 2.4, "HSE06-D3(BJ)": 2.12, "rev-vdW-DF2": 1.75, "RPBE": 0.42, "ωB97M-V": 2.44}, {"member": "β-ZrF₄(100)", "note": "[surface] + CO → [vacancy] + ZrF₄(CO).", "r²SCAN+rVV10": 3.11, "HSE06-D3(BJ)": 2.8, "rev-vdW-DF2": 2.29, "ωB97M-V": 3.19}, {"member": "β-ZrF₄(100) with one added ZrF₄ unit", "note": "[surface] + CO → [vacancy] + ZrF₄(CO). It starts from a rebuilt surface, 0.06 eV below the prepared one in r²SCAN+rVV10, in which the Zr atom has 6 F as neighbours. HSE06-D3(BJ), rev-vdW-DF2 and above all RPBE put the prepared surface below the rebuilt one, which shifts their values wherever only one side is rebuilt.", "r²SCAN+rVV10": 1.76, "HSE06-D3(BJ)": 1.24, "ωB97M-V": 1.82}]}, {"quantity": "the energy of the whole removal from the bulk crystal, in eV", "methods_and_checks": ["A model of a step in thermal atomic layer etching. Materials and reagents are varied systematically, so this pair needn't be a known or workable etch. Each value is the energy of its equation's right side less the left, so a large positive one is a very unfavourable step. What isn't in square brackets is a gas. Each gas is the one written molecule, though some would condense or form dimers, as those of Al and Ga do strongly. Plane-wave PAW DFT, with no zero-point terms. Learned potentials proposed the structures, r²SCAN+rVV10 converged them, and any other method is a single point on those. RPBE has no dispersion term, so can put a state that dispersion binds, as it does a large adsorbed molecule, far too high. This sort of step hasn't been checked against measurements on surfaces. With two or more ligands on the atom, one search alone can miss a far lower form. "], "members": [{"member": "BaF₂(111)", "note": "[Ba's share of the crystal] + CO → BaF₂(CO). It doesn't depend on the face.", "r²SCAN+rVV10": 3.78, "HSE06-D3(BJ)": 3.8, "rev-vdW-DF2": 3.45, "RPBE": 2.66, "ωB97M-V": 3.93}, {"member": "CaF₂(111)", "note": "[Ca's share of the crystal] + CO → CaF₂(CO). It doesn't depend on the face.", "r²SCAN+rVV10": 4.23, "HSE06-D3(BJ)": 4.23, "rev-vdW-DF2": 3.77, "RPBE": 2.95, "ωB97M-V": 4.28}, {"member": "CdF₂(111)", "note": "[Cd's share of the crystal] + CO → CdF₂(CO). It doesn't depend on the face.", "r²SCAN+rVV10": 3.07, "HSE06-D3(BJ)": 2.74, "rev-vdW-DF2": 2.36, "RPBE": 1.43, "ωB97M-V": 3.0}, {"member": "GaF₃(01-12) at its fivefold site", "note": "[Ga's share of the crystal] + CO → GaF₃(CO). It doesn't depend on the face.", "r²SCAN+rVV10": 2.31, "HSE06-D3(BJ)": 1.98, "rev-vdW-DF2": 1.72, "RPBE": 0.8, "ωB97M-V": 2.24}, {"member": "HfF₄(100)", "note": "[Hf's share of the crystal] + CO → HfF₄(CO). It doesn't depend on the face.", "r²SCAN+rVV10": 2.36, "HSE06-D3(BJ)": 2.07, "rev-vdW-DF2": 1.69, "RPBE": 0.37, "ωB97M-V": 2.46}, {"member": "HfF₄(100) with one added HfF₄ unit", "note": "[Hf's share of the crystal] + CO → HfF₄(CO). It doesn't depend on the face.", "r²SCAN+rVV10": 2.36, "HSE06-D3(BJ)": 2.07, "rev-vdW-DF2": 1.69, "RPBE": 0.37, "ωB97M-V": 2.46}, {"member": "InF₃(01-12)", "note": "[In's share of the crystal] + CO → InF₃(CO). It doesn't depend on the face.", "r²SCAN+rVV10": 3.11, "HSE06-D3(BJ)": 2.83, "rev-vdW-DF2": 2.48, "RPBE": 1.64, "ωB97M-V": 3.02}, {"member": "LaF₃(0001)", "note": "[La's share of the crystal] + CO → LaF₃(CO). It doesn't depend on the face.", "r²SCAN+rVV10": 4.25, "HSE06-D3(BJ)": 4.07, "rev-vdW-DF2": 3.61, "RPBE": 2.14, "ωB97M-V": 4.41}, {"member": "LiF(100)", "note": "[Li's share of the crystal] + CO → LiF(CO). It doesn't depend on the face.", "r²SCAN+rVV10": 2.62, "HSE06-D3(BJ)": 2.78, "rev-vdW-DF2": 2.36, "RPBE": 2.04, "ωB97M-V": 2.66}, {"member": "MgF₂(110)", "note": "[Mg's share of the crystal] + CO → MgF₂(CO). It doesn't depend on the face.", "r²SCAN+rVV10": 3.89, "HSE06-D3(BJ)": 3.78, "rev-vdW-DF2": 3.4, "RPBE": 2.7, "ωB97M-V": 3.77}, {"member": "ScF₃(100) at its fivefold site", "note": "[Sc's share of the crystal] + CO → ScF₃(CO). It doesn't depend on the face. Its own record lists a doubt.", "r²SCAN+rVV10": 3.14, "HSE06-D3(BJ)": 3.11, "rev-vdW-DF2": 2.68, "RPBE": 2.03, "ωB97M-V": 3.22}, {"member": "ScF₃(100) at its sixfold site", "note": "[Sc's share of the crystal] + CO → ScF₃(CO). It doesn't depend on the face. Its own record lists a doubt.", "r²SCAN+rVV10": 3.14, "HSE06-D3(BJ)": 3.11, "rev-vdW-DF2": 2.68, "RPBE": 2.03, "ωB97M-V": 3.22}, {"member": "SnF₄(001)", "note": "[Sn's share of the crystal] + CO → SnF₄(CO). It doesn't depend on the face.", "r²SCAN+rVV10": 1.78, "HSE06-D3(BJ)": 1.46, "rev-vdW-DF2": 1.21, "RPBE": 0.21, "ωB97M-V": 1.69}, {"member": "SrF₂(111)", "note": "[Sr's share of the crystal] + CO → SrF₂(CO). It doesn't depend on the face.", "r²SCAN+rVV10": 4.29, "HSE06-D3(BJ)": 4.29, "rev-vdW-DF2": 3.89, "RPBE": 3.09, "ωB97M-V": 4.36}, {"member": "YF₃(010)", "note": "[Y's share of the crystal] + CO → YF₃(CO). It doesn't depend on the face.", "r²SCAN+rVV10": 4.27, "HSE06-D3(BJ)": 3.98, "rev-vdW-DF2": 3.6, "RPBE": 2.22, "ωB97M-V": 4.32}, {"member": "ZnF₂(110)", "note": "[Zn's share of the crystal] + CO → ZnF₂(CO). It doesn't depend on the face.", "r²SCAN+rVV10": 2.57, "HSE06-D3(BJ)": 2.34, "rev-vdW-DF2": 1.98, "RPBE": 1.19, "ωB97M-V": 2.51}, {"member": "α-AlF₃(01-12) at its fivefold site", "note": "[Al's share of the crystal] + CO → AlF₃(CO). It doesn't depend on the face.", "r²SCAN+rVV10": 2.69, "HSE06-D3(BJ)": 2.45, "rev-vdW-DF2": 2.19, "RPBE": 1.3, "ωB97M-V": 2.63}, {"member": "α-AlF₃(01-12) at its sixfold site", "note": "[Al's share of the crystal] + CO → AlF₃(CO). It doesn't depend on the face.", "r²SCAN+rVV10": 2.69, "HSE06-D3(BJ)": 2.45, "rev-vdW-DF2": 2.19, "RPBE": 1.3, "ωB97M-V": 2.63}, {"member": "α-AlF₃(01-12) with one added AlF₃ unit", "note": "[Al's share of the crystal] + CO → AlF₃(CO). It doesn't depend on the face.", "r²SCAN+rVV10": 2.69, "HSE06-D3(BJ)": 2.45, "rev-vdW-DF2": 2.19, "RPBE": 1.3, "ωB97M-V": 2.63}, {"member": "α-AlF₃(11-20)", "note": "[Al's share of the crystal] + CO → AlF₃(CO). It doesn't depend on the face.", "r²SCAN+rVV10": 2.69, "HSE06-D3(BJ)": 2.45, "rev-vdW-DF2": 2.19, "RPBE": 1.3, "ωB97M-V": 2.63}, {"member": "β-PbF₂(111)", "note": "[Pb's share of the crystal] + CO → PbF₂(CO). It doesn't depend on the face. Its own record lists a doubt.", "r²SCAN+rVV10": 2.33, "HSE06-D3(BJ)": 2.27, "rev-vdW-DF2": 2.1, "RPBE": 1.35, "ωB97M-V": 2.34}, {"member": "β-ZrF₄(-111)", "note": "[Zr's share of the crystal] + CO → ZrF₄(CO). It doesn't depend on the face.", "r²SCAN+rVV10": 2.25, "HSE06-D3(BJ)": 1.99, "rev-vdW-DF2": 1.62, "RPBE": 0.27, "ωB97M-V": 2.32}, {"member": "β-ZrF₄(100)", "note": "[Zr's share of the crystal] + CO → ZrF₄(CO). It doesn't depend on the face.", "r²SCAN+rVV10": 2.25, "HSE06-D3(BJ)": 1.99, "rev-vdW-DF2": 1.62, "RPBE": 0.27, "ωB97M-V": 2.32}, {"member": "β-ZrF₄(100) with one added ZrF₄ unit", "note": "[Zr's share of the crystal] + CO → ZrF₄(CO). It doesn't depend on the face.", "r²SCAN+rVV10": 2.25, "HSE06-D3(BJ)": 1.99, "rev-vdW-DF2": 1.62, "RPBE": 0.27, "ωB97M-V": 2.32}], "agreement": {"margin": 0.03, "all methods but RPBE": {"on_each_member's_sign": {"agree": 24, "disagree": 0}, "on_each_pair's_order": {"agree": 239, "disagree": 15, "too_close_to_tell": 22}}, "all methods": {"on_each_member's_sign": {"agree": 24, "disagree": 0}, "on_each_pair's_order": {"agree": 228, "disagree": 27, "too_close_to_tell": 21}}, "HSE06-D3(BJ) against r²SCAN+rVV10": {"on_each_member's_sign": {"agree": 24, "disagree": 0}, "on_each_pair's_order": {"agree": 247, "disagree": 6, "too_close_to_tell": 23}, "mean_difference": -0.18, "mean_absolute_difference_as_percent_of_the_mean_size": 6.6, "mean_absolute_difference_in_changes_between_members_as_percent_of_their_mean_size": 17.5}, "rev-vdW-DF2 against r²SCAN+rVV10": {"on_each_member's_sign": {"agree": 24, "disagree": 0}, "on_each_pair's_order": {"agree": 247, "disagree": 7, "too_close_to_tell": 22}, "mean_difference": -0.53, "mean_absolute_difference_as_percent_of_the_mean_size": 17.9, "mean_absolute_difference_in_changes_between_members_as_percent_of_their_mean_size": 17.1}, "ωB97M-V against r²SCAN+rVV10": {"on_each_member's_sign": {"agree": 24, "disagree": 0}, "on_each_pair's_order": {"agree": 244, "disagree": 5, "too_close_to_tell": 27}, "mean_difference": 0.015, "mean_absolute_difference_as_percent_of_the_mean_size": 2.6, "mean_absolute_difference_in_changes_between_members_as_percent_of_their_mean_size": 11.2}, "RPBE against r²SCAN+rVV10": {"on_each_member's_sign": {"agree": 24, "disagree": 0}, "on_each_pair's_order": {"agree": 237, "disagree": 18, "too_close_to_tell": 21}, "mean_difference": -1.49, "mean_absolute_difference_as_percent_of_the_mean_size": 50.4, "mean_absolute_difference_in_changes_between_members_as_percent_of_their_mean_size": 53.6}}}]}